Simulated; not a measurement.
{"formula": "AcTiTaO6", "space_group": "C2", "property": "orbital make-up of the electronic states", "method": {"name": "r²SCAN, with Löwdin's projections of the states", "program": "our DFT code", "known_error": "In our tests on 61 crystals, our DFT code and VASP agreed within 0.05 eV on a centre and 1 point on a share nine times in ten, but another choice of orbitals often changes a share by 10 to 60% of itself, and typically moves a centre by 0.1 eV, or by 0.3 for an early metal's d and 0.7 for a metal's p."}, "notes": ["Our DFT code projects the states on free atoms' orbitals, made orthogonal by Löwdin's method, and our own script averages over energy, so counts and shares are approximate.", "A shell's centre is the mean energy of the middle 80% of its filled states, over all its element's atoms, and its marks are the means around their 10% and 90% points. Its count includes its share of the bonds, so a formally empty shell has one too.", "What a shell has below the lowest energy that is counted, as in the 2s bands of N, O and F, is left out, so its count can be short.", "Energies are from the valence-band top, and states are counted down to −12 eV. A shell may have gaps between its marks, so its centre is a mean and needn't be a level. Weight in a distant band can pull a mark far out, and the centre too.", "The shares of the highest filled and the lowest empty state are means over any states that are degenerate with them. Those within 0.3 eV can differ, since a flatter band nearby can outweigh that state.", "The rest of the states lies in shells that aren't named, such as most elements' outer s, or in no orbital, as between the atoms. Most metals' empty p shells aren't projected on, so their neighbours' counts and shares take in part of that weight.", "The d shell of Ac is wide enough to take in part of the neighbours' states, so its weight in the filled states can be too high.", "The f shell of Ac is empty in the free atom, so its count is mixed in from other states, and its weight in the filled states depends much on the projection.", "These states are calculated without spin–orbit coupling, which would split Ta 5d.", "The remaining notes are on the crystal's structure and ground state.", "In a wide-gap oxide of Ti, V, Nb, Ta, Mo or W, the gap in r²SCAN is typically 0 to 15% below the measured edge of absorption, by our tests."], "values": {"filled_shells": {"Ac 6d": {"electrons_per_atom": 1.0, "centre_eV": -2.57, "lower_mark_eV": -3.9, "upper_mark_eV": -0.7}, "Ac 5f": {"electrons_per_atom": 0.4, "centre_eV": -1.92, "lower_mark_eV": -3.7, "upper_mark_eV": -0.4}, "Ti 3d": {"electrons_per_atom": 1.9, "centre_eV": -2.83, "lower_mark_eV": -3.9, "upper_mark_eV": -1.2}, "Ta 5d": {"electrons_per_atom": 2.3, "centre_eV": -3.39, "lower_mark_eV": -4.1, "upper_mark_eV": -1.6}, "O 2p": {"electrons_per_atom": 4.9, "centre_eV": -1.91, "lower_mark_eV": -3.8, "upper_mark_eV": -0.4}}, "shares_within_0.3_eV_of_the_valence_band_top_percent": {"O 2p": 94, "Ac 6d": 1, "Ac 5f": 1, "Ti 3d": 1, "the rest": 3}, "shares_within_0.3_eV_of_the_conduction_band_bottom_percent": {"Ti 3d": 76, "O 2p": 11, "Ta 5d": 9, "Ac 6d": 2, "Ac 5f": 1, "the rest": 2}, "shares_of_the_highest_filled_state_percent": {"O 2p": 94, "Ti 3d": 1, "Ac 6d": 1, "the rest": 3}, "shares_of_the_lowest_empty_state_percent": {"Ti 3d": 72, "Ta 5d": 14, "O 2p": 9, "Ac 6d": 2, "Ac 5f": 1, "the rest": 3}}, "structure": {"cell": {"a": 11.64, "b": 8.947, "c": 5.287, "beta": 115.1}, "sites": [["Ac", "2a", 0, 0, 0], ["Ac", "2b", 0, 0.4078, 0.5], ["Ti", "4c", 0.2414, 0.621, 0.2083], ["Ta", "4c", 0.2384, 0.7861, 0.7047], ["O", "4c", 0.1414, 0.1666, 0.4003], ["O", "4c", 0.1416, 0.2417, 0.8987], ["O", "4c", 0.1437, 0.9488, 0.7642], ["O", "4c", 0.1466, 0.778, 0.2948], ["O", "4c", 0.1471, 0.6272, 0.8001], ["O", "4c", 0.1483, 0.4626, 0.2699]], "relaxed_in": "r²SCAN", "starting_structure": "a guess, made by putting other elements into another crystal's structure, and relaxing or resizing it with learned potentials"}, "ground_state": {"method": "r²SCAN", "program": "our DFT code", "energy_above_hull_meV_per_atom": 0, "magnetic_order": "none"}, "run_times": {"this_property": ["Our DFT code, r²SCAN single point with density of states (18 atoms, 96 k-points, 768-point k-mesh for the density of states): 2.3 min on 16 vCPUs (Intel Xeon)."]}}